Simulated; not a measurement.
{"formula": "La4RhAl12", "space_group": "Im-3m", "property": "Bader charges", "method": {"name": "r²SCAN, with Bader's analysis of the density", "program": "our DFT code", "known_error": "In our tests on over 100 crystals, our DFT code's and VASP's mean charges of an element differed by 0.01 e in the median, and by about 0.3 e at most, in perchlorates, where our DFT code's match a calculation with all the electrons."}, "notes": ["Sites are numbered by element in the order of the structure's list, and are given only where an element's atoms differ by 0.05 e or more.", "A Bader charge is not an oxidation state: in a salt it's usually smaller, and in an alloy it also counts how the atoms share the space.", "Our own script averages the atoms' charges, and gives any maximum of the density on a bond between two like atoms of a non-metal or metalloid to those atoms.", "Electrons between the atoms, as in an electride, count as an atom's unless the density has a maximum there."], "values": {"mean_charges_e": {"La": 1.05, "Rh": -2.99, "Al": -0.1}, "charges_of_unlike_sites_e": {"Al1": -0.35, "Al2": 0.15}, "mean_basin_volumes_Å3": {"La": 22.4, "Rh": 32.5, "Al": 19.3}}, "structure": {"cell": {"a": 8.913}, "sites": [["La", "8c", 0.25, 0.25, 0.25], ["Rh", "2a", 0, 0, 0], ["Al", "12d", 0.25, 0, 0.5], ["Al", "12e", 0.2855, 0, 0]], "relaxed_in": "r²SCAN", "starting_structure": "a guess, made by putting other elements into a known structure and scaling its cell"}, "ground_state": {"method": "r²SCAN", "program": "our DFT code", "energy_above_hull_meV_per_atom": 84, "magnetic_order": "none"}, "run_times": {"this_property": ["Our DFT code, r²SCAN single point with Bader charges (17 atoms, 7×7×7 k-mesh): 26 s on 4 vCPUs (AMD EPYC)."]}}